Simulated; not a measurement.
{"series": "On surfaces of ZrF₄, a metal atom takes 2 py", "what_changes": "the face or the site", "about": "These values are gathered from the members' own records, and the series may have further members that aren't given here. A pair of members is compared in the methods that have both. The methods disagree on it if two put it in opposite orders, each by more than any stated margin, and it's otherwise too close to tell if one is within that margin. Signs are counted likewise. A percentage is null where the mean size is within the margin. Agreement between methods doesn't show that they're right.", "quantities": [{"quantity": "the energy to take up the last ligand, in eV", "methods_and_checks": ["A model of a step in thermal atomic layer etching. Materials and reagents are varied systematically, so this pair needn't be a known or workable etch. Each value is the energy of its equation's right side less the left, so a large positive one is a very unfavourable step. What isn't in square brackets is a gas. Each gas is the one written molecule, though some would condense or form dimers, as those of Al and Ga do strongly. Plane-wave PAW DFT, with no zero-point terms. Learned potentials proposed the structures, r²SCAN+rVV10 converged them, and any other method is a single point on those. RPBE has no dispersion term, so can put a state that dispersion binds, as it does a large adsorbed molecule, far too high. This sort of step hasn't been checked against measurements on surfaces. With two or more ligands on the atom, one search alone can miss a far lower form. "], "members": [{"member": "amorphous ZrF₄", "note": "[Zr with 1 py] + pyridine → [Zr with 2 py]. py is pyridine. Its own record lists a doubt.", "r²SCAN+rVV10": -1.53, "HSE06-D3(BJ)": -1.61, "rev-vdW-DF2": -1.37, "RPBE": -0.41, "ωB97M-V": -1.56}, {"member": "β-ZrF₄(-111)", "note": "[Zr with 1 py] + pyridine → [Zr with 2 py]. With 2 py, 1 of the surface's own F has gone to a new site, and that state's energy includes this, on which the methods can differ much. py is pyridine. By a learned potential, the surface with 2 py on its Zr atom is metastable by about 0.3 eV.", "r²SCAN+rVV10": -1.11, "HSE06-D3(BJ)": -1.03, "rev-vdW-DF2": -0.9, "RPBE": 0.27, "ωB97M-V": -1.16}, {"member": "β-ZrF₄(100)", "note": "[Zr with 1 py] + pyridine → [Zr with 2 py]. py is pyridine.", "r²SCAN+rVV10": -1.16, "HSE06-D3(BJ)": -0.93, "rev-vdW-DF2": -0.87, "RPBE": 0.39, "ωB97M-V": -1.18}, {"member": "β-ZrF₄(100) with one added ZrF₄ unit", "note": "[Zr with 1 py] + pyridine → [Zr with 2 py]. It starts from a rebuilt surface, 0.06 eV below the prepared one in r²SCAN+rVV10, in which the Zr atom has 6 F as neighbours. HSE06-D3(BJ), rev-vdW-DF2 and above all RPBE put the prepared surface below the rebuilt one, which shifts their values wherever only one side is rebuilt. With 1 py, 1 of the surface's own F has gone to a new site, and that state's energy includes this, on which the methods can differ much. With 2 py, 1 of the surface's own F has gone to a new site, and that state's energy includes this, on which the methods can differ much. py is pyridine.", "r²SCAN+rVV10": -1.57, "HSE06-D3(BJ)": -1.35, "rev-vdW-DF2": -1.17, "ωB97M-V": -1.55}]}, {"quantity": "the energy for the atom to leave with its ligands, in eV", "methods_and_checks": ["A model of a step in thermal atomic layer etching. Materials and reagents are varied systematically, so this pair needn't be a known or workable etch. Each value is the energy of its equation's right side less the left, so a large positive one is a very unfavourable step. What isn't in square brackets is a gas. Each gas is the one written molecule, though some would condense or form dimers, as those of Al and Ga do strongly. Plane-wave PAW DFT, with no zero-point terms. Learned potentials proposed the structures, r²SCAN+rVV10 converged them, and any other method is a single point on those. RPBE has no dispersion term, so can put a state that dispersion binds, as it does a large adsorbed molecule, far too high. This sort of step hasn't been checked against measurements on surfaces. With two or more ligands on the atom, one search alone can miss a far lower form. "], "members": [{"member": "amorphous ZrF₄", "note": "[Zr with 2 py] → [vacancy] + ZrF₄(py)₂. Its own record lists a doubt.", "r²SCAN+rVV10": 3.97, "HSE06-D3(BJ)": 3.84, "rev-vdW-DF2": 3.24, "ωB97M-V": 3.97}, {"member": "β-ZrF₄(-111)", "note": "[Zr with 2 py] → [vacancy] + ZrF₄(py)₂. With 2 py, 1 of the surface's own F has gone to a new site, and that state's energy includes this, on which the methods can differ much. By a learned potential, the surface with 2 py on its Zr atom is metastable by about 0.3 eV.", "r²SCAN+rVV10": 3.0, "HSE06-D3(BJ)": 2.65, "rev-vdW-DF2": 2.13, "ωB97M-V": 3.0}, {"member": "β-ZrF₄(100)", "note": "[Zr with 2 py] → [vacancy] + ZrF₄(py)₂.", "r²SCAN+rVV10": 4.25, "HSE06-D3(BJ)": 3.72, "rev-vdW-DF2": 3.07, "RPBE": -0.37, "ωB97M-V": 4.3}, {"member": "β-ZrF₄(100) with one added ZrF₄ unit", "note": "[Zr with 2 py] → [vacancy] + ZrF₄(py)₂. It starts from a rebuilt surface, 0.06 eV below the prepared one in r²SCAN+rVV10, in which the Zr atom has 6 F as neighbours. HSE06-D3(BJ), rev-vdW-DF2 and above all RPBE put the prepared surface below the rebuilt one, which shifts their values wherever only one side is rebuilt. With 2 py, 1 of the surface's own F has gone to a new site, and that state's energy includes this, on which the methods can differ much.", "r²SCAN+rVV10": 3.14, "HSE06-D3(BJ)": 2.75, "rev-vdW-DF2": 2.25, "ωB97M-V": 3.14}]}, {"quantity": "the energy of the whole removal from this site, in eV", "methods_and_checks": ["A model of a step in thermal atomic layer etching. Materials and reagents are varied systematically, so this pair needn't be a known or workable etch. Each value is the energy of its equation's right side less the left, so a large positive one is a very unfavourable step. What isn't in square brackets is a gas. Each gas is the one written molecule, though some would condense or form dimers, as those of Al and Ga do strongly. Plane-wave PAW DFT, with no zero-point terms. Learned potentials proposed the structures, r²SCAN+rVV10 converged them, and any other method is a single point on those. RPBE has no dispersion term, so can put a state that dispersion binds, as it does a large adsorbed molecule, far too high. This sort of step hasn't been checked against measurements on surfaces. With two or more ligands on the atom, one search alone can miss a far lower form. "], "members": [{"member": "amorphous ZrF₄", "note": "[surface] + 2 pyridine → [vacancy] + ZrF₄(py)₂. Its own record lists a doubt.", "r²SCAN+rVV10": 0.82, "ωB97M-V": 0.81}, {"member": "β-ZrF₄(-111)", "note": "[surface] + 2 pyridine → [vacancy] + ZrF₄(py)₂.", "r²SCAN+rVV10": 0.59, "HSE06-D3(BJ)": 0.4, "rev-vdW-DF2": 0.12, "RPBE": -0.56, "ωB97M-V": 0.58}, {"member": "β-ZrF₄(100)", "note": "[surface] + 2 pyridine → [vacancy] + ZrF₄(py)₂.", "r²SCAN+rVV10": 1.3, "HSE06-D3(BJ)": 1.08, "rev-vdW-DF2": 0.66, "RPBE": -0.43, "ωB97M-V": 1.33}, {"member": "β-ZrF₄(100) with one added ZrF₄ unit", "note": "[surface] + 2 pyridine → [vacancy] + ZrF₄(py)₂. It starts from a rebuilt surface, 0.06 eV below the prepared one in r²SCAN+rVV10, in which the Zr atom has 6 F as neighbours. HSE06-D3(BJ), rev-vdW-DF2 and above all RPBE put the prepared surface below the rebuilt one, which shifts their values wherever only one side is rebuilt.", "r²SCAN+rVV10": -0.05, "rev-vdW-DF2": -0.7, "ωB97M-V": -0.05}]}]}